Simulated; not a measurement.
{"formula": "Hf2RuGa3", "space_group": "P6_3/mmc", "property": "magnetic ground state among collinear orders", "method": {"name": "r²SCAN", "program": "dft", "known_error": "On metals with no moment on V to Ni or in an f shell in our tests, it told rightly whether a magnet has a net moment or is an antiferromagnet in 4 of 7, gave moments to 7 of 18 that have no magnetic order, and made weak magnets' moments several times too large. Its competing phases and elements may have used any of our builds. Put on one zero, their energies agreed within 0.13 meV per atom in nine of ten, but about one magnetic run in fifty ended in another state."}, "notes": ["The moments are spins alone, and a site's is that within a sphere whose radius is about 0.4 of its atom's shortest bond.", "The values with spin–orbit coupling rest on a further run, with no atom moved and the spins started along c. All the others leave it out.", "The polarisation is averaged over about 0.1 eV."], "caution": "Some of these results are doubtful; see the notes after them.", "values": {"magnetic_order": "ferromagnetic", "kind_of_order_is_decided_in_this_method": false, "net_moment_μB_per_formula_unit": 0.6, "magnetisation_T": 0.072, "site_moments_μB": {"Hf": 0.18, "Ru": 0.05}, "spin_polarisation_at_fermi_level_percent": 39, "with_spin_orbit": {"sizes_of_spin_moments_μB": {"Hf": 0.17}, "net_spin_moment_μB_per_formula_unit": 0.57}, "without_it_on_the_same_k_points": {"sizes_of_spin_moments_μB": {"Hf": 0.19}, "net_spin_moment_μB_per_formula_unit": 0.63}, "list_of_orders": [{"order": "parallel spins", "energy_meV_per_magnetic_atom": 0}, {"order": "no moments", "energy_meV_per_magnetic_atom": 3.3}]}, "structure": {"cell": {"a": 5.194, "c": 8.38}, "sites": [["Hf", "4f", "1/3", "2/3", 0.0566], ["Ru", "2a", 0, 0, 0], ["Ga", "6h", 0.8312, 0.6624, 0.25]], "relaxed_in": "r²SCAN", "starting_structure": "a guess, made by putting other elements into another crystal's structure, and relaxing or resizing it with learned potentials"}, "ground_state": {"method": "r²SCAN", "program": "dft", "energy_above_hull_meV_per_atom": 25}, "notes_on_the_results": {"notes": ["By their coarse meshes of k-points, the list's energies can be several meV off.", "The magnetic order is undecided, since the lowest states are too close to rank with confidence. One of them has no moments, and the values are for another. DFT often gives a metal weak moments that the real one lacks, so this one's may not be real.", "This is the lowest state found from seven collinear starts. The list's distances and energies, per Hf, are from rougher runs with fewer k-points, on the structure relaxed from parallel spins. With the two compared states relaxed and with the full k-points, the best other state lies 2.9 meV per Hf higher."]}}